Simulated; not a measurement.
{"property": "local vibrational modes of a defect", "host": "silicon", "formula": "Si", "defect": "Bi on a site of Si paired with S on a site of Si", "symbol": "Bi_Si–S_Si", "charge": "+1", "space_group_of_the_host": "Fd-3m", "series": ["Local modes of S on a site of Si paired with another defect, in silicon", "Local modes of Bi_Si–S_Si in silicon, by charge", "Local modes of Bi_Si–S_Si(+1) across hosts"], "method": "Every value is calculated by DFT, and not measured, in the plane-wave PAW program VASP 6.6.1, and is in the meta-GGA r²SCAN unless it's under another method's name. The cell has 216 sites, on the lattice of r²SCAN in our DFT code, with one mean-value k-point, a cutoff of 500 eV and the PAW files Bi_d_GW, S_GW and Si. Its charge has a uniform background, and its forces no correction for that. Each run began with a rough one in PBEsol, from neutral atoms, whose mismatch in charge can set off a BRMIX warning there. The form and spin that it starts from were the lowest at this charge in HSE06, in a search of many sites, shapes and spins in our DFT code, on an earlier build, in which this charge is stable for some Fermi levels. That leaves out states whose carrier spreads into the host's bands. Such a search misses a lower form in about 4% of cases. r²SCAN relaxed that start, and moved the light atom (S#1) by ±0.02 Å along three axes. The other force constants began as the perfect supercell's in r²SCAN, with guessed springs for new bonds. Those that a local mode needs were then calculated, by further moves along it, until at least 95% of it lay along calculated moves. That analysis is by our own code. To compare methods, r²SCAN, the screened hybrid HSE06 and the GGAs PBEsol and RPBE were each set to relax the defect in a cell of 64 sites with one k-point, and to move one light atom there along its stiffest axis. All keep that one lattice. Each method's own would change its values. There is no dispersion term, spin–orbit coupling, temperature or zero-point expansion of the lattice.", "lab_check": "For modes of heavier atoms, r²SCAN passed a check against 45 measured lines in semiconductors, with none in an oxide. It found no mode for one. Its harmonic values of the rest were 2.0% off on average and 9% at worst, and its changes between defects in one host were 8% off, with the right sign in 269 of the 270 that were over 3%. HSE06 was about 2% off, and PBEsol and RPBE 3 to 4% too low. Over both H and heavier atoms, 45 isotope shifts were 4.6% off. Most of the measured lines were read in abstracts, reviews and tables, and no mode in a gap of the host's bands was among them.", "known_error": "In four defects in silicon, a 2×2×2 k-mesh changed the local modes in this cell by at most 1.3%. But it changed the two of H beside Pt by 6% and 25%, and H beside Ag didn't converge on it, so a defect with a deep level and a soft bond can be much further off. Harder PAW files at 950 eV changed 115 defects' modes by 0.5% on average and 7% at most. Moving every atom changed three defects' by at most 0.2%. A mode near a band's edge can count as local in one cell and not in another, and one can be missed if it's weakly localised, above all in a gap, or if it lies mostly on a displaced neighbour. Under 1,000 cm⁻¹ HSE06's values, which come from its forces, are now and then rough. ", "definitions": "A local mode here lies outside the perfect crystal's phonon bands (over 1% above their top, or in a gap and 2.5% clear of them), and has at least 30% of its kinetic energy on the light atoms and their neighbours. The defect's other atoms may have modes of their own, which are given apart, and only where they were calculated and lie over 2% above the bands. The point group is that of the atoms within about 3 Å of the defect, to 0.05 Å. Modes that it makes degenerate are given as one, at their mean, since the cell's shape and its k-points can split them, and can lower the point group too. Wavenumbers are harmonic unless they're called anharmonic, and are for each element's commonest isotope. Whether a mode shows in infrared absorption or Raman scattering isn't calculated. A light atom's force constants and own wavenumbers are with every other atom held, along its three principal axes, and aren't lines of a spectrum. Its quartiles are those of the wavenumbers among which its kinetic energy along that axis is shared once all atoms move. Inside the host's bands these are rough, since they rest mostly on the perfect crystal's force constants, and are no sharp lines. A small v is a vacancy.", "structure_in_r²SCAN": {"shape": "One Bi lies on a 4-fold site of Si, with 3 Si at 2.63 Å and 1 S at 3.15 Å. One S lies between the sites, with 3 Si at 2.30 Å. A 4-fold site of Si is empty, 2.12 Å from the Bi and 1.03 Å from the S. Those two atoms are 3.16 Å apart.", "point_group": "C3v", "atoms_Å": {"S#1": "0.000 0.000 0.000", "Si#2": "1.941 0.870 0.869", "Si#3": "-0.870 0.870 -1.941", "Si#4": "-0.869 -1.944 0.870", "Bi#5": "1.817 -1.831 -1.817"}, "largest_force_left_eV/Å": 0.006}, "electrons_in_r²SCAN": {"net_spin_μB": 0, "least_gap_within_one_spin_at_the_k_point_eV": 0.97, "energies_of_other_net_spins_above_it_unrelaxed_with_64_sites_and_one_k_point_eV": {"2 μB": 1.07}}, "top_of_the_host's_phonon_bands_in_r²SCAN": "519 cm⁻¹, from the force constants of a perfect cell of 216 sites.", "local_modes": "In r²SCAN none was found about S#1, whose motion is shared among the host's own modes, or only weakly localised.", "light_atoms_in_r²SCAN": [{"atom": "S#1", "neighbours_Å": {"Si#2": 2.297, "Si#3": 2.297, "Si#4": 2.3}, "principal_axes": [{"axis": "0.71 0.00 0.71", "force_constant_eV/Å²": 10.4, "own_wavenumber_cm⁻¹": 297, "quartiles_cm⁻¹": [200, 290, 360]}, {"axis": "-0.40 -0.83 0.40", "force_constant_eV/Å²": 10.3, "own_wavenumber_cm⁻¹": 295, "quartiles_cm⁻¹": [200, 290, 360]}, {"axis": "-0.59 0.56 0.59", "force_constant_eV/Å²": 3.82, "own_wavenumber_cm⁻¹": 180, "quartiles_cm⁻¹": [180, 180, 190]}]}], "own_wavenumber_of_S#1_along_its_stiffest_axis": {"by_method_with_64_sites_and_one_k_point_cm⁻¹": {"r²SCAN": 300, "HSE06": 310, "PBEsol": 284, "RPBE": 288}, "methods'_range_as_%_of_their_mean": 8.8}, "bonds_by_method_with_64_sites_and_one_k_point_Å": {"mean from S#1 to Si#2, Si#3 and Si#4": {"r²SCAN": 2.299, "HSE06": 2.297, "PBEsol": 2.308, "RPBE": 2.313}}, "host_crystal": {"primitive_cell_Å": ["0.0000 2.7221 -2.7221", "-2.7221 -2.7221 0.0000", "0.0000 2.7221 2.7221"], "supercell_matrices": {"216 sites": [[-3, -6, -3], [-3, 0, 3], [-3, 0, -3]], "64 sites": [[-2, -4, -2], [-2, 0, 2], [-2, 0, -2]]}}, "run_times": ["r²SCAN relaxation, force constants and local modes, in VASP, in the main cell (216 atoms): 2,152 s on 32 vCPUs (AMD EPYC).", "r²SCAN relaxation and displacements, in VASP, in the small cell (64 atoms): 240 s on 16 vCPUs (Intel Xeon).", "HSE06 relaxation and displacements, in VASP, in the small cell (64 atoms): 427 s on 16 vCPUs (Intel Xeon).", "PBEsol relaxation and displacements, in VASP, in the small cell (64 atoms): 81 s on 16 vCPUs (AMD EPYC).", "RPBE relaxation and displacements, in VASP, in the small cell (64 atoms): 121 s on 16 vCPUs (Intel Xeon).", "r²SCAN single point at another spin, in VASP, in the small cell (64 atoms): 58 s on 16 vCPUs (Intel Xeon)."]}